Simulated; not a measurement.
{"property": "migration barrier, by several methods", "host": "Al2O3", "host_structure": "corundum", "defect": "vacancy of O", "charge": 2, "unpaired_electrons": 0, "definition": "One hop of an atom of O into the fully charged vacancy, over the second shortest distance between two sites of that element (in r²SCAN's perfect crystal, 2.62 Å), counted from the lower of its two ends. It had one elastic band, and no other path or form was sought, so it needn't be the barrier to long-range diffusion. That charge needn't be the stable one. This hop runs at 34° to the c axis, which lies along z.", "in_every_method": "The structures are r²SCAN's, in fixed supercells on the host's r²SCAN lattice, and the other methods' values are at those. A method shares the doubts of those that it builds on. There is no zero-point, thermal or spin–orbit term, and the two functionals have no added dispersion term. The supercells have no spin polarisation. A charged cell has a uniform background, and no correction, which would nearly cancel in a barrier.", "check_against_measurements": "The measured barriers were in cubic halides, LiH, MgO and SrTiO₃, and all but one were under 1 eV, so they say little of other oxides, nitrides or higher charges, whose errors may be several times as large.", "methods": [{"method": "r²SCAN", "program": "dft", "how": "Plane-wave PAW DFT at 520 eV, in 270 sites. The structures were relaxed with Γ alone, and the value is from single points with one mean-value k-point.", "known_error": "It missed 18 measured barriers of vacancies in simple salts and oxides by 0.10 eV on average (at worst 0.34 too low).", "barrier_eV": 1.88, "energies_of_the_band's_images_as_relaxed_eV": [0.0, 0.45, 1.47, 1.88, 1.47, 0.45, 0.0]}, {"method": "HSE06", "program": "dft", "how": "r²SCAN's value, plus the change from r²SCAN to HSE06 in self-consistent single points, in 80 sites at 520 eV with 2×2×2 k-points.", "known_error": "It missed 18 measured barriers of vacancies in simple salts and oxides by 0.12 eV on average (at worst 0.38 too low).", "barrier_eV": 1.81}, {"method": "RPA+ on r²SCAN's orbitals", "program": "dft", "how": "r²SCAN's value, plus the change from r²SCAN to exact exchange with random-phase correlation and a local short-range correction, evaluated once on r²SCAN's orbitals. That is for the whole cell of 80 sites at 500 eV, without the cores' correlation, at the one k-point (½, ½, 0).", "known_error": "It missed 18 measured barriers of vacancies in simple salts and oxides by 0.09 eV on average (at worst 0.33 too low). Another k-point moved its change by up to 0.24 eV in a test with a small gap, and by 0.03 or less in four others.", "barrier_eV": 1.98, "each_run_with_its_scf": ["5.4 minutes on 32 vCPUs, with 13 GiB", "5.3 minutes on 32 vCPUs, with 13 GiB"]}, {"method": "RPA+ on HSE06's orbitals", "program": "dft", "how": "HSE06's value, plus the change from HSE06 to exact exchange with random-phase correlation and a local short-range correction, evaluated once on HSE06's orbitals. That is for the whole cell of 80 sites at 500 eV, without the cores' correlation, at the one k-point (½, ½, 0).", "known_error": "It missed 18 measured barriers of vacancies in simple salts and oxides by 0.09 eV on average (at worst 0.34 too low). Other k-points moved its change by up to 0.05 eV in five hops in Si and Ge.", "barrier_eV": 1.97, "each_run_with_its_scf": ["7.2 minutes on 32 vCPUs, with 19 GiB", "9.1 minutes on 32 vCPUs, with 19 GiB"]}, {"method": "CCSD(T) embedded in RPA+", "program": "dft", "how": "The value in RPA+ on HSE06's orbitals, plus the change when coupled cluster with singles, doubles and perturbative triples replaces it for 56 electrons on and around 7 O and 4 Al, in the same cell and at the same k-point. It keeps about 8 to 11 virtual natural orbitals for each occupied one, with an MP2 correction for more. The rest of the crystal stays in RPA+.", "known_error": "It missed 18 measured barriers of vacancies in simple salts and oxides by 0.09 eV on average (at worst 0.34 too low). A larger region or more virtual orbitals moved it by up to 0.03 eV in five simple closed-shell hops.", "barrier_eV": 1.96, "each_run_with_its_scf_and_rpa": ["22.4 minutes on 32 vCPUs, with 36 GiB", "21.0 minutes on 32 vCPUs, with 35 GiB"]}], "warnings_in_those_runs": {"correlation_precision": "With these settings, the correlated method runs partly below double precision."}, "structures": {"about": "r²SCAN's places in the smaller cell, in Å, of the atoms near the change, at the minimum and then at the saddle, where like atoms are paired by nearness. A star marks CCSD(T)'s region.", "unit_cell_ang": [[2.379, 4.121, 0.0], [-2.379, 4.121, 0.0], [0.0, -2.747, 4.332]], "supercell_ang": [[4.759, 8.242, 0.0], [-4.759, 8.242, 0.0], [0.0, -5.495, 8.663]], "atoms": ["O* 0.00 0.00 0.00 → -0.24 0.67 -1.03", "Al* 1.08 1.34 -0.66 → 1.16 1.54 -0.79", "Al* -1.57 -0.22 -1.11 → -1.65 -0.19 -1.27", "Al* 0.95 -1.40 0.89 → 1.06 -1.54 1.02", "Al* -1.44 -0.01 1.45 → -1.58 0.01 1.48", "O* 1.59 0.16 -2.09 → 1.80 0.13 -2.21", "O* -2.14 1.22 0.00 → -2.28 1.22 0.16", "O* -0.73 -1.49 -2.09 → -0.75 -1.56 -2.11", "O* 0.18 2.78 -0.01 → 0.26 2.91 0.05", "O* -2.17 -1.36 0.12 → -2.12 -1.29 0.10", "O* -0.50 -1.39 2.22 → -0.50 -1.36 2.16", "O -0.69 1.47 2.21 → -0.67 1.43 2.14", "O 1.67 -0.12 2.21 → 1.65 -0.14 2.16", "O 2.59 -1.27 0.04 → 2.56 -1.27 0.04", "O 0.21 -2.88 0.06 → 0.24 -2.85 0.07", "Al 1.08 1.38 -3.56 → 1.10 1.34 -3.53", "O 1.59 2.56 -2.13 → 1.63 2.63 -2.16", "O 2.67 1.24 0.09 → 2.65 1.26 0.08", "Al 0.91 -1.37 -2.93 → 0.92 -1.36 -2.90", "Al -1.44 2.73 0.88 → -1.41 2.70 0.85", "O -3.06 0.09 -2.10 → -3.14 0.08 -2.14", "Al -1.57 2.94 -3.11 → -1.54 2.89 -3.07", "O 0.19 -0.06 -4.21 → 0.18 -0.09 -4.19", "Al -1.44 -2.85 -0.77 → -1.41 -2.82 -0.78"]}, "run_times": ["r²SCAN relaxation of the crystal, in the DFT code (10 atoms): 11 s on 16 vCPUs (AMD EPYC).", "r²SCAN relaxation, in the DFT code, 4 runs (79 to 269 atoms): 9 to 30 s each on 16 vCPUs (AMD EPYC).", "r²SCAN elastic band, in the DFT code, 2 runs (79 to 269 atoms): 29 to 83 s each on 32 vCPUs (AMD EPYC).", "r²SCAN single point, in the DFT code, 4 runs (79 to 269 atoms): 10 to 27 s each on 16 vCPUs (AMD EPYC).", "HSE06 single point, in the DFT code, 2 runs (79 atoms): 32 to 34 s each on 16 vCPUs (AMD EPYC).", "RPA+ single point on r²SCAN's orbitals, in the DFT code, 2 runs (79 atoms): 319 to 325 s each on 32 vCPUs (AMD EPYC).", "RPA+ single point on HSE06's orbitals, in the DFT code, 2 runs (79 atoms): 435 to 550 s each on 32 vCPUs (AMD EPYC).", "CCSD(T) within RPA+ single point on HSE06's orbitals, in the DFT code, 2 runs (79 atoms): 1,262 to 1,346 s each on 32 vCPUs (AMD EPYC)."]}